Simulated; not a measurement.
{"material": "P6₃/mmc ZrNi₃(10-10) on P-4m2 InGaP₂(100) [zincblende (110)]", "family": "metals on semiconductors and insulators", "design": {"substrate": "InGaP2", "film": "ZrNi3", "fit": 1}, "method": "One abrupt interface between two stoichiometric slabs in vacuum, at 0 K, with the film strained to the substrate. Indices are on the axes of each space group's standard setting. Each crystal was relaxed beforehand in r²SCAN+rVV10 in VASP. The learned potential PET-MAD ranked its faces and endings, and with D3 chose the arrangement, and but for magnetic metals and some other magnets set the film's thinning and inner displacements and each slab's far face, which DFT holds as they are. r²SCAN+rVV10 in our DFT code (PAW, 480 eV, dipole correction) relaxed up to 6 Å on each side of the interface, and the same atoms of each slab alone, for up to three pairs of endings. The values are those of the pair with the highest work of separation less the cost of its two cuts, which is the potential's less what the bare slabs gain in DFT. Band edges are those of the unstrained bulk crystals in HSE06, plus any spin–orbit shift from r²SCAN in VASP, lined up by the atoms' potentials in each slab's middle, and followed to the interface along any field there.", "check_against_measurements": {"summary": "The barriers were compared with published measurements on 249 pairs, whatever face was measured and with a pair's two barriers related by its measured gap, and were 0.45 eV off for electrons and 0.53 for holes (root mean square), with the largest misses on wide gaps. Their differences between two substrates under one metal beat predicting none, though for electrons only narrowly without the gaps of over 5 eV, but those between two metals on one substrate didn't: they were 0.44 eV off against 0.38, though 70% of those measured at 0.2 eV or more had the right sign. The works were compared with those of 62 pairs, mostly from liquid drops on ceramics or glass and then raised by 28% (the median by which the solid metals' calculated surface energies exceed their liquids' measured surface tensions), and were 0.76 J/m² too high on average, most of all on nitrides, SiC and diamond, and their differences were worse than predicting none (1.04 against 0.54 J/m²). The dipole is unchecked. Where two metals' barriers were calculated to differ by 0.65 eV or more, the measured difference was typically a third of that, so a ranking of metals is the calculation's, and may not hold in real contacts. The 25 electron barriers that were calculated at 0.6 eV or less, with 1.5 eV or more for holes, were 0.5 eV too low on average. About a fifth of the library was added after this comparison: most of its magnets, ordered alloys and semimetals, every crystal of over 24 atoms, and those with Pr, Nd or a noble gas. Eleven electron barriers with those metals, seven of them Cr's, were then 0.77 eV off, or 0.43 without Cr on BN, which was 2.2 eV too low. Three more were stopped unfinished.", "properties": {"electron barrier": {"bar": "missed, with an error in a change of substrate of 0.63 eV, against a bar of 0.40 and 1.31 for predicting no change", "least_change_taken_as_resolved": "0.65 eV"}, "hole barrier": {"bar": "missed, with an error in a change of substrate of 0.80 eV, against a bar of 0.40 and 1.71 for predicting no change", "least_change_taken_as_resolved": "0.8 eV"}}, "failed": {"a barrier's change between two metals on one substrate": "an error of 0.44 eV, against a bar of 0.40 and 0.38 for predicting no change", "work of separation": "an error in a change of 1.04 J/m², against a bar of 0.45 and 0.54 for predicting no change"}}, "known_limit": "Against measurements of liquid metals on crystals with a gap, this method's works of separation did worse than predicting no change. They are those of ideal, clean faces, and can be many times the measured ones, above all on diamond, SiC and nitrides.", "warnings": ["Under this face, InGaP₂'s ordered cell has planes with unlike shares of In and Ga, where a random alloy's are alike. So its bare levels and the values belong to this ordering and ending, and needn't be the alloy's.", "InGaP₂ is a small ordered cell, which stands for a crystal whose mixed atoms are usually disordered. Its gap and band edges may differ from a random one's by a few tenths of an eV.", "Nothing tests how far the two crystals would react in time, or whether this interface could be grown. Other faces, endings or oxygen contents can give very different values."], "caution": "Some of these results are doubtful; see the notes after them.", "substrate": {"formula": "InGaP2", "space_group": "P-4m2", "lattice_lengths_A": [3.985, 3.985, 5.709], "face": "(100)", "cells_in_the_ending": 1, "outer_planes_before_relaxing": "GaP, InP at 2.0 Å", "on_the_relaxed_bare_face": "each element's outermost atom lies at a depth of 0.0 Å for P, 0.7 Å for Ga and 2.1 Å for In", "hse06_gap_eV": 1.78, "r2scan_rvv10_gap_without_spin_orbit_coupling_eV": 1.39, "spin_orbit_coupling_included": true, "bare_ionisation_energy_eV": 5.76, "bare_electron_affinity_eV": 3.98}, "film": {"formula": "ZrNi3", "space_group": "P6_3/mmc", "lattice_lengths_A": [5.248, 5.248, 4.263], "face": "(10-10)", "cells_in_the_ending": 1, "outer_planes_before_relaxing": "Ni₂, ZrNi at 0.8 Å, ZrNi at 2.4 Å", "on_the_relaxed_bare_face": "each element's outermost atom lies at a depth of 0.0 Å for Ni and 0.7 Å for Zr", "note": "The lattice lengths are the unstrained crystal's, and the bare levels the strained film's.", "bare_work_function_eV": 4.88}, "fit": "4 cells of ZrNi₃(10-10) on 4 of InGaP₂(100), with [1-213] along [011], in 91.0 Å² and 192 atoms; the film is strained by +4.2% and −2.5% in the plane and −0.7% along its normal", "values": {"electron_barrier_eV": 0.7, "hole_barrier_eV": 1.08, "work_of_separation_J_per_m2": 2.81, "shortest_distance_across_A": 2.11, "interface_dipole_eV": 0.2}, "standard_errors": {}, "definitions": {"electron_barrier_eV": "The substrate's conduction edge less the Fermi level.", "hole_barrier_eV": "The Fermi level less the substrate's valence edge.", "work_of_separation_J_per_m2": "The energy to part the interface into two relaxed slabs, with the film still strained.", "shortest_distance_across_A": "The shortest distance between an atom of the substrate and one of the film.", "interface_dipole_eV": "How far joining raises the film's levels against the substrate's, from where a common vacuum level puts them."}, "search": ["the learned potential PET-MAD, with D3's dispersion, relaxed 32 placings of 4 pairs of endings, and has a work of separation of 2.85 J/m² for this one", "InGaP₂ ends, before relaxing and in one cell of its face, in GaP, InP at 2.0 Å", "ZrNi₃ ends, before relaxing and in one cell of its face, in Ni₂, ZrNi at 0.8 Å, ZrNi at 2.4 Å", "InGaP₂'s indices are on its ordered cell's axes, and its (100) is the (110) face of its parent zincblende"], "other_endings": ["in the same DFT with InGaP₂ ending in InP, GaP at 2.0 Å, which ranks 0.16 J/m² behind: electron barrier 0.79 eV, hole barrier 0.99 eV, dipole +0.46 eV and work of separation 2.66 J/m², with a bare ionisation energy of 5.41 eV for InGaP₂ and Ni–P nearest across (its joined cell's furthest atom, of In, moved 1.28 Å; less sure, for a rearranged joined cell)", "in the same DFT with ZrNi₃ ending in ZrNi, Ni₂ at 0.8 Å, Ni₂ at 2.2 Å, ZrNi at 3.0 Å, which ranks 0.37 J/m² behind: electron barrier 0.73 eV, hole barrier 1.05 eV, dipole −0.74 eV and work of separation 2.44 J/m², with a bare work function of 3.96 eV for ZrNi₃ and Ni–P nearest across (its joined cell's furthest atom, of Ga, moved 1.50 Å; less sure, for a rearranged joined cell)"], "bonding": "shortest distance across 2.11 Å (Ni–P, the film's atom first); contacts within 1.17 times their covalent radii and 0.7 Å of both atoms' shortest: Ni–P 12.1 per nm² at 2.11–2.52 Å, Ni–Ga 12.1 per nm² at 2.23–2.86 Å, Zr–P 3.3 per nm² at 2.67–2.75 Å, Zr–Ga 2.2 per nm² at 2.83–2.87 Å", "structure": {"cell_A": [[3.985, 5.709, 0.0], [-11.954, 5.709, 0.0], [0.0, 0.0, 50.4]], "symbols": "In P Ga P In P Ga P In P Ga P In P Ga P In P Ga P In P Ga P In P Ga P In P Ga P In P Ga P In P Ga P In P Ga P In P Ga P In P Ga P In P Ga P In P Ga P In P Ga P In P Ga P In P Ga P In P Ga P In P Ga P In P Ga P In P Ga P In P Ga P In P Ga P Ni Ni Ni Zr Zr Ni Ni Ni Ni Ni Ni Zr Zr Ni Ni Ni Ni Ni Ni Zr Zr Ni Ni Ni Ni Ni Ni Zr Zr Ni Ni Ni Ni Ni Ni Zr Zr Ni Ni Ni Ni Ni Ni Zr Zr Ni Ni Ni Ni Ni Ni Zr Zr Ni Ni Ni Ni Ni Ni Zr Zr Ni Ni Ni Ni Ni Ni Zr Zr Ni Ni Ni Ni Ni Ni Zr Zr Ni Ni Ni Ni Ni Ni Zr Zr Ni Ni Ni Ni Ni Ni Zr Zr Ni Ni Ni", "substrate_atoms": 96, "positions_from_the_learned_potential_A": [[-7.98, 5.31, 7.91], [-5.98, 9.66, 7.34], [-5.98, 8.55, 9.45], [-7.97, 7.24, 9.48], [-7.97, 5.7, 11.51], [-5.98, 9.84, 11.48], [-5.98, 8.56, 13.48], [-7.97, 7.26, 13.48], [-7.97, 5.71, 15.47], [-5.98, 9.87, 15.47], [-5.98, 8.56, 17.47], [-7.97, 7.26, 17.47], [-7.97, 5.71, 19.46], [-5.98, 9.87, 19.46], [-5.98, 8.56, 21.45], [-7.97, 7.26, 21.45], [-7.97, 5.71, 23.44], [-5.98, 9.87, 23.44], [-5.95, 8.53, 25.37], [-7.97, 7.26, 25.48], [-7.93, 5.76, 27.5], [-5.94, 9.88, 27.28], [-5.74, 8.84, 29.32], [-7.78, 6.05, 30.04], [-3.99, 5.31, 7.91], [-5.98, 3.95, 7.34], [-1.99, 8.55, 9.45], [-3.98, 7.24, 9.48], [-3.98, 5.7, 11.51], [-5.98, 4.13, 11.48], [-1.99, 8.56, 13.48], [-3.98, 7.26, 13.48], [-3.98, 5.71, 15.47], [-5.98, 4.16, 15.47], [-1.99, 8.56, 17.47], [-3.98, 7.26, 17.47], [-3.98, 5.71, 19.46], [-5.98, 4.16, 19.46], [-1.99, 8.56, 21.45], [-3.98, 7.26, 21.45], [-3.98, 5.71, 23.44], [-5.98, 4.16, 23.44], [-2.01, 8.57, 25.4], [-3.98, 7.24, 25.47], [-3.99, 5.73, 27.51], [-5.96, 4.15, 27.37], [-5.97, 3.09, 29.47], [-3.85, 7.18, 29.64], [-7.98, 11.01, 7.91], [1.99, 3.95, 7.34], [-9.96, 8.55, 9.45], [0.0, 1.53, 9.48], [-7.97, 11.41, 11.51], [1.99, 4.13, 11.48], [1.99, 2.85, 13.48], [-0.0, 1.55, 13.48], [0.0, 0.0, 15.47], [1.99, 4.16, 15.47], [1.99, 2.85, 17.47], [-0.0, 1.55, 17.47], [0.0, 0.0, 19.46], [1.99, 4.16, 19.46], [1.99, 2.85, 21.45], [-0.0, 1.55, 21.45], [0.0, 0.0, 23.44], [1.99, 4.16, 23.44], [-10.0, 8.49, 25.35], [-0.02, 1.48, 25.53], [-8.0, 11.31, 27.53], [1.89, 4.19, 27.2], [1.5, 3.26, 29.26], [-0.34, 0.52, 29.98], [-0.01, 5.31, 7.91], [-2.0, 3.95, 7.34], [-1.99, 2.84, 9.45], [0.0, 7.24, 9.48], [0.0, 5.7, 11.51], [-1.99, 4.13, 11.48], [-1.99, 2.85, 13.48], [-0.0, 7.26, 13.48], [-0.0, 5.71, 15.47], [-1.99, 4.16, 15.47], [-1.99, 2.85, 17.47], [-0.0, 7.26, 17.47], [-0.0, 5.71, 19.46], [-1.99, 4.16, 19.46], [-1.99, 2.85, 21.45], [-0.0, 7.26, 21.45], [-0.0, 5.71, 23.44], [-1.99, 4.16, 23.44], [-1.96, 2.87, 25.44], [0.01, 7.34, 25.39], [-0.02, 5.88, 27.39], [-1.95, 4.25, 27.39], [-1.64, 3.78, 29.66], [0.02, 7.09, 29.64], [-3.2, 3.63, 43.06], [-0.57, 4.35, 43.06], [-4.87, 5.42, 42.42], [-2.38, 6.13, 42.38], [0.6, 4.71, 40.89], [-1.89, 4.0, 40.77], [-3.54, 5.79, 40.07], [-1.23, 6.48, 40.06], [-0.72, 4.34, 38.65], [-3.06, 3.65, 38.65], [-2.38, 6.14, 37.94], [-4.88, 5.42, 37.86], [-1.89, 4.0, 36.36], [-4.38, 3.28, 36.27], [-1.1, 6.49, 35.59], [-3.71, 5.76, 35.53], [-3.21, 3.61, 34.13], [-0.56, 4.4, 34.1], [0.11, 6.85, 33.59], [-2.41, 6.15, 33.28], [0.52, 5.06, 31.69], [-1.9, 4.0, 31.91], [-3.84, 5.54, 31.11], [-1.7, 6.23, 30.63], [-9.17, 6.48, 43.06], [-6.55, 7.21, 43.06], [1.1, 2.57, 42.42], [-8.36, 8.99, 42.38], [-5.37, 7.56, 40.89], [-7.86, 6.85, 40.77], [-9.52, 8.64, 40.07], [-7.2, 9.34, 40.06], [-6.7, 7.2, 38.65], [-9.03, 6.5, 38.65], [-8.36, 8.99, 37.94], [1.1, 2.57, 37.86], [-7.86, 6.85, 36.36], [-10.35, 6.14, 36.27], [-7.02, 9.37, 35.59], [-9.7, 8.63, 35.57], [-9.19, 6.5, 34.15], [-6.54, 7.18, 34.16], [-5.86, 9.72, 33.43], [-8.33, 9.04, 33.46], [-5.47, 7.51, 31.82], [-7.87, 6.91, 31.98], [-9.5, 8.72, 31.27], [-7.17, 9.45, 31.09], [-4.19, 7.91, 43.06], [-5.55, 2.93, 43.06], [-5.87, 9.71, 42.42], [-7.36, 4.71, 42.38], [-4.38, 3.28, 40.89], [-2.88, 8.28, 40.77], [-8.52, 4.36, 40.07], [-6.21, 5.06, 40.06], [-5.7, 2.92, 38.65], [-4.05, 7.93, 38.65], [-7.37, 4.71, 37.94], [-5.87, 9.7, 37.86], [-2.88, 8.28, 36.36], [-5.37, 7.56, 36.27], [-6.04, 5.06, 35.56], [-8.68, 4.35, 35.56], [-4.23, 7.88, 34.12], [-5.54, 2.9, 34.13], [-4.89, 5.32, 33.39], [-7.36, 4.64, 33.37], [-4.3, 3.02, 31.79], [-2.96, 8.22, 31.68], [-8.67, 4.36, 31.11], [-6.21, 4.93, 31.1], [1.78, 5.06, 43.06], [-11.53, 5.78, 43.06], [0.11, 6.85, 42.42], [-1.39, 1.85, 42.38], [-10.35, 6.14, 40.89], [3.09, 5.42, 40.77], [-2.55, 1.51, 40.07], [-0.23, 2.2, 40.06], [-11.68, 5.77, 38.65], [1.93, 5.07, 38.65], [-1.39, 1.86, 37.94], [0.11, 6.85, 37.86], [3.09, 5.42, 36.36], [0.6, 4.71, 36.27], [-0.07, 2.23, 35.53], [-2.68, 1.5, 35.59], [1.76, 5.08, 34.11], [-11.49, 5.83, 34.13], [1.09, 2.65, 33.39], [-1.36, 1.86, 33.31], [-10.32, 6.21, 31.78], [3.08, 5.37, 31.9], [-2.12, 1.62, 30.69], [0.07, 2.55, 30.93]], "relaxed_positions_A": [[-7.98, 5.31, 7.91], [-5.98, 9.66, 7.34], [-5.98, 8.55, 9.45], [-7.97, 7.24, 9.48], [-7.97, 5.7, 11.51], [-5.98, 9.84, 11.48], [-5.98, 8.56, 13.48], [-7.97, 7.26, 13.48], [-7.97, 5.71, 15.47], [-5.98, 9.87, 15.47], [-5.98, 8.56, 17.47], [-7.97, 7.26, 17.47], [-7.97, 5.71, 19.46], [-5.98, 9.87, 19.46], [-5.98, 8.56, 21.45], [-7.97, 7.26, 21.45], [-7.97, 5.71, 23.44], [-5.98, 9.87, 23.44], [-5.96, 8.53, 25.37], [-7.97, 7.26, 25.48], [-7.94, 5.74, 27.5], [-5.94, 9.87, 27.28], [-5.73, 8.85, 29.35], [-7.77, 6.09, 30.03], [-3.99, 5.31, 7.91], [-5.98, 3.95, 7.34], [-1.99, 8.55, 9.45], [-3.98, 7.24, 9.48], [-3.98, 5.7, 11.51], [-5.98, 4.13, 11.48], [-1.99, 8.56, 13.48], [-3.98, 7.26, 13.48], [-3.98, 5.71, 15.47], [-5.98, 4.16, 15.47], [-1.99, 8.56, 17.47], [-3.98, 7.26, 17.47], [-3.98, 5.71, 19.46], [-5.98, 4.16, 19.46], [-1.99, 8.56, 21.45], [-3.98, 7.26, 21.45], [-3.98, 5.71, 23.44], [-5.98, 4.16, 23.44], [-2.01, 8.57, 25.41], [-3.98, 7.23, 25.47], [-3.99, 5.71, 27.52], [-5.97, 4.14, 27.37], [-5.98, 3.08, 29.48], [-3.82, 7.14, 29.65], [-7.98, 11.01, 7.91], [1.99, 3.95, 7.34], [-9.96, 8.55, 9.45], [0.0, 1.53, 9.48], [-7.97, 11.41, 11.51], [1.99, 4.13, 11.48], [1.99, 2.85, 13.48], [0.0, 1.55, 13.48], [0.0, 0.0, 15.47], [1.99, 4.16, 15.47], [1.99, 2.85, 17.47], [0.0, 1.55, 17.47], [0.0, 0.0, 19.46], [1.99, 4.16, 19.46], [1.99, 2.85, 21.45], [0.0, 1.55, 21.45], [0.0, 0.0, 23.44], [1.99, 4.16, 23.44], [-10.0, 8.5, 25.35], [-0.02, 1.48, 25.53], [-8.0, 11.31, 27.56], [1.9, 4.19, 27.21], [1.5, 3.27, 29.28], [-0.33, 0.49, 30.01], [-0.01, 5.31, 7.91], [-2.0, 3.95, 7.34], [-1.99, 2.84, 9.45], [0.0, 7.24, 9.48], [0.0, 5.7, 11.51], [-1.99, 4.13, 11.48], [-1.99, 2.85, 13.48], [0.0, 7.26, 13.48], [0.0, 5.71, 15.47], [-1.99, 4.16, 15.47], [-1.99, 2.85, 17.47], [0.0, 7.26, 17.47], [0.0, 5.71, 19.46], [-1.99, 4.16, 19.46], [-1.99, 2.85, 21.45], [0.0, 7.26, 21.45], [0.0, 5.71, 23.44], [-1.99, 4.16, 23.44], [-1.95, 2.87, 25.45], [0.02, 7.33, 25.39], [-0.02, 5.88, 27.41], [-1.96, 4.24, 27.4], [-1.65, 3.78, 29.68], [-0.01, 7.1, 29.65], [-3.19, 3.64, 43.07], [-0.57, 4.36, 43.07], [-4.87, 5.43, 42.43], [-2.38, 6.14, 42.39], [0.61, 4.72, 40.9], [-1.88, 4.0, 40.78], [-3.54, 5.8, 40.08], [-1.22, 6.49, 40.07], [-0.71, 4.35, 38.66], [-3.05, 3.65, 38.66], [-2.38, 6.14, 37.95], [-4.87, 5.43, 37.87], [-1.88, 4.0, 36.37], [-4.37, 3.29, 36.28], [-1.09, 6.5, 35.6], [-3.71, 5.78, 35.54], [-3.21, 3.62, 34.14], [-0.56, 4.41, 34.11], [0.12, 6.86, 33.6], [-2.42, 6.17, 33.29], [0.51, 5.06, 31.71], [-1.9, 4.0, 31.93], [-3.83, 5.51, 31.15], [-1.7, 6.19, 30.62], [-9.17, 6.49, 43.07], [-6.54, 7.21, 43.07], [1.11, 2.58, 42.43], [-8.35, 8.99, 42.39], [-5.37, 7.57, 40.9], [-7.86, 6.86, 40.78], [-9.51, 8.65, 40.08], [-7.2, 9.34, 40.07], [-6.69, 7.21, 38.66], [-9.03, 6.51, 38.66], [-8.36, 9.0, 37.95], [1.11, 2.57, 37.87], [-7.86, 6.86, 36.37], [-10.35, 6.14, 36.28], [-7.0, 9.37, 35.6], [-9.7, 8.65, 35.58], [-9.19, 6.52, 34.16], [-6.52, 7.19, 34.17], [-5.85, 9.73, 33.44], [-8.32, 9.03, 33.48], [-5.46, 7.52, 31.83], [-7.88, 6.93, 31.97], [-9.53, 8.75, 31.3], [-7.16, 9.47, 31.11], [-4.19, 7.92, 43.07], [-5.55, 2.93, 43.07], [-5.86, 9.71, 42.43], [-7.36, 4.71, 42.39], [-4.37, 3.29, 40.9], [-2.88, 8.28, 40.78], [-8.52, 4.37, 40.08], [-6.2, 5.06, 40.07], [-5.69, 2.92, 38.66], [-4.04, 7.93, 38.66], [-7.36, 4.72, 37.95], [-5.86, 9.71, 37.87], [-2.88, 8.28, 36.37], [-5.37, 7.57, 36.28], [-6.03, 5.05, 35.57], [-8.68, 4.36, 35.57], [-4.22, 7.9, 34.13], [-5.54, 2.91, 34.13], [-4.88, 5.34, 33.43], [-7.35, 4.68, 33.39], [-4.29, 3.02, 31.8], [-2.98, 8.27, 31.72], [-8.66, 4.39, 31.12], [-6.22, 4.93, 31.09], [1.79, 5.06, 43.07], [-11.52, 5.79, 43.07], [0.12, 6.86, 42.43], [-1.38, 1.86, 42.39], [-10.35, 6.14, 40.9], [3.1, 5.43, 40.78], [-2.54, 1.51, 40.08], [-0.22, 2.21, 40.07], [-11.67, 5.78, 38.66], [1.93, 5.08, 38.66], [-1.38, 1.86, 37.95], [0.11, 6.86, 37.87], [3.1, 5.43, 36.37], [0.61, 4.72, 36.28], [-0.06, 2.24, 35.55], [-2.68, 1.51, 35.61], [1.75, 5.08, 34.12], [-11.48, 5.82, 34.15], [1.09, 2.66, 33.42], [-1.36, 1.86, 33.33], [-10.31, 6.22, 31.81], [3.09, 5.38, 31.93], [-2.12, 1.6, 30.7], [0.05, 2.53, 30.96]], "largest_force_eV_per_A": 0.015}, "notes_on_the_results": {"warnings": ["The joined cell has rearranged, moving an atom of P in InGaP₂ by 1.3 Å, and another search could end elsewhere.", "The crystals have begun to react or mix, and the values include that. These atoms have lost at least half of their shortest bonds to their own crystal, and are bonded to the other: 2 P of InGaP₂ (from Ga to Ni) and 2 Ga of InGaP₂ (from P to Ni)."]}, "run_times": ["structure search with the learned potential PET-MAD and D3 (192 atoms): 447 s on 16 vCPUs (AMD EPYC).", "r²SCAN+rVV10 potentials and edges of a bulk crystal in our DFT code (4 atoms): 5 s on 16 vCPUs (AMD EPYC).", "HSE06 band edges of a bulk crystal in our DFT code (4 atoms): 8 s on 16 vCPUs (AMD EPYC).", "r²SCAN+rVV10 relaxation of a slab in our DFT code, 7 runs (96 to 192 atoms): 96 to 959 s each on 16 vCPUs (AMD EPYC, Intel Xeon).", "r²SCAN+rVV10 single point of a slab in our DFT code, 3 runs (192 atoms): 876 to 1,251 s each on 60 vCPUs (Intel Xeon).", "r²SCAN+rVV10 single point of a slab in our DFT code, 4 runs (96 atoms): 150 to 302 s each on 16 vCPUs (AMD EPYC, Intel Xeon)."]}